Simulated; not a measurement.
{"formula": "K4Sb3", "space_group": "Cmcm", "property": "orbital make-up of the electronic states", "method": {"name": "r²SCAN+rVV10, with Löwdin's projections of the states", "program": "our DFT code", "known_error": "In our tests on 61 crystals, our DFT code and VASP agreed within 0.05 eV on a centre and 1 point on a share nine times in ten, but another choice of orbitals often changes a share by 10 to 60% of itself, and typically moves a centre by 0.1 eV, or by 0.3 for an early metal's d and 0.7 for a metal's p."}, "notes": ["Our DFT code projects the states on free atoms' orbitals, made orthogonal by Löwdin's method, and our own script averages over energy, so counts and shares are approximate.", "A shell's centre is the mean energy of the middle 80% of its filled states, over all its element's atoms, and its marks are the means around their 10% and 90% points. Its count includes its share of the bonds, so a formally empty shell has one too.", "Energies are from the Fermi level, and states are counted down to −17 eV. A shell may have gaps between its marks, so its centre is a mean and needn't be a level. Weight in a distant band can pull a mark far out, and the centre too.", "Densities of states are of both spins, and are converged to about 5%, except beside narrow peaks and in dips. Those at the Fermi level are averaged over about 0.1 eV, so beside a steep edge they take in its tail.", "The empty d shell of K isn't projected on, though those of Ca, Sr and Ba are. So the other atoms' figures take in part of that weight, and can read up to about a fifth higher than they would beside one of those three.", "The rest of the states lies in shells that aren't named, such as most elements' outer s, or in no orbital, as between the atoms. Most metals' empty p shells aren't projected on, so their neighbours' counts and shares take in part of that weight.", "These states are calculated without spin–orbit coupling, which would split Sb 5p."], "structure": {"cell": {"a": 5.361, "b": 12.256, "c": 16.746}, "sites": [["K", "4a", 0, 0, 0], ["K", "4c", 0, 0.029, 0.25], ["K", "8f", 0, 0.3058, 0.1063], ["Sb", "4c", 0, 0.7338, 0.25], ["Sb", "8f", 0, 0.3923, 0.6111]], "relaxed_in": "r²SCAN+rVV10", "starting_structure": "a guess, made by putting other elements into another crystal's structure, and relaxing or resizing it with learned potentials"}, "values": {"filled_shells": {"K 3p": {"electrons_per_atom": 6.0, "centre_eV": -14.8, "lower_mark_eV": -15.1, "upper_mark_eV": -14.6}, "Sb 5s": {"electrons_per_atom": 1.7, "centre_eV": -8.54, "lower_mark_eV": -10.3, "upper_mark_eV": -6.3}, "Sb 5p": {"electrons_per_atom": 4.0, "centre_eV": -1.6, "lower_mark_eV": -4.0, "upper_mark_eV": -0.4}}, "states_at_the_fermi_level_per_eV_per_atom": 0.24, "mean_states_per_eV_per_atom_in_ranges_from_the_fermi_level": {"−1.5 to 0 eV": 0.66, "−0.3 to 0 eV": 0.33, "0 to 0.3 eV": 0.23, "0 to 1.5 eV": 0.18}, "shares_at_the_fermi_level_percent": {"Sb 5p": 89, "the rest": 11}, "states_at_the_fermi_level_per_eV_per_atom_of_its_element": {"Sb 5s": 0.003, "Sb 5p": 0.51}}, "ground_state": {"method": "r²SCAN+rVV10", "program": "our DFT code", "energy_above_hull_meV_per_atom": 11, "magnetic_order": "none"}, "notes_on_the_results": {"notes": ["Within 1.5 eV of the Fermi level the density of states, per eV and atom and averaged over about 0.1 eV, is highest (1.46) at −0.70 eV. It stays above half of that from −0.93 to −0.43 eV. Unaveraged, it is under 0.002, as in a gap or a very light band, from about +0.63 to +1.03 eV."]}, "run_times": {"this_property": ["Our DFT code, r²SCAN+rVV10 single point with density of states (14 atoms, 147 k-points, 784-point k-mesh for the density of states): 40 s on 16 vCPUs (AMD EPYC)."]}}